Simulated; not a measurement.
{"formula": "La2Te4SO14", "space_group": "P-1", "property": "effective masses", "method": {"name": "r²SCAN without spin–orbit coupling or phonons, as the bare bands' conductivity masses, averaged over each edge's carriers at 300 K", "program": "The DFT code and BoltzTraP2 26.3.1", "known_error": "We have no test on bands as narrow as its holes', whose masses depend strongly on the functional, and whose real carriers often hop as small polarons, while in our tests the electrons' masses of 12 semiconductors were 8% off HSE06's."}, "notes": ["A carrier's mass is the harmonic mean over directions.", "The distance to the next band is the least at one k-point, among the states within 0.1 eV of the edge.", "Spin–orbit coupling on its heavy atoms can change the masses markedly.", "Coordinates of k are in the reciprocal axes of the conventional cell.", "The remaining notes are on the crystal's structure and ground state.", "The gap in r²SCAN is typically 20 to 30% too narrow, by our tests."], "structure": {"cell": {"a": 7.059, "b": 9.604, "c": 10.232, "alpha": 89.78, "beta": 72.3, "gamma": 86.13}, "sites": [["La", "2i", 0.1376, 0.205, 0.4166], ["La", "2i", 0.2804, 0.9616, 0.7168], ["Te", "2i", 0.1324, 0.2468, 0.0397], ["Te", "2i", 0.2465, 0.8869, 0.2171], ["Te", "2i", 0.4273, 0.6443, 0.8706], ["Te", "2i", 0.4481, 0.6944, 0.4503], ["S", "2i", 0.0286, 0.4554, 0.7271], ["O", "2i", 0.0079, 0.9147, 0.3625], ["O", "2i", 0.0811, 0.6408, 0.1698], ["O", "2i", 0.0806, 0.1219, 0.1872], ["O", "2i", 0.0828, 0.3949, 0.5861], ["O", "2i", 0.1017, 0.4139, 0.2686], ["O", "2i", 0.2005, 0.1139, 0.9017], ["O", "2i", 0.2138, 0.7844, 0.5624], ["O", "2i", 0.2156, 0.7806, 0.9088], ["O", "2i", 0.2143, 0.4891, 0.7552], ["O", "2i", 0.3804, 0.726, 0.2835], ["O", "2i", 0.378, 0.0117, 0.2928], ["O", "2i", 0.3973, 0.1553, 0.5499], ["O", "2i", 0.4211, 0.2467, 0.0445], ["O", "2i", 0.4705, 0.2961, 0.3097]], "relaxed_in": "r²SCAN", "starting_structure": "a guess, made by putting other elements into another crystal's structure, and relaxing or resizing it with learned potentials"}, "values": {"electron_mass_mₑ": 2.0, "electron_masses_by_direction_mₑ": {"at 9° from the normal to the ac plane": 1.3, "at 19° from a": 2.3, "at 18° from the normal to the ab plane": 3.5}, "electron_density_of_states_mass_mₑ": 2.0, "effective_density_of_conduction_states_at_300_K_per_cm3": 7.2e+19, "conduction_bottom_at": "Γ", "distance_to_the_next_conduction_band_eV": 0.14, "hole_mass_mₑ": 4.0, "hole_masses_by_direction_mₑ": {"at 4° from a": 1.5, "at 13° from the normal to the ac plane": 19, "at 14° from the normal to the ab plane": 31}, "hole_density_of_states_mass_mₑ": 6.4, "effective_density_of_valence_states_at_300_K_per_cm3": 4.1e+20, "valence_top_at": "zone-boundary point k = (0.5, 0, 0.5)", "distance_to_the_next_valence_band_eV": 0.01}, "ground_state": {"method": "r²SCAN", "program": "dft", "energy_above_hull_meV_per_atom": 0, "magnetic_order": "none"}, "run_times": {"this_property": ["r²SCAN single point with band energies, 5 runs (42 atoms, 18 k-points): from 30 s (bands at 50 k-points) to 2.0 min (bands at 320 k-points) on 16 vCPUs (AMD EPYC), summing to 7.1 min.", "BoltzTraP2, band interpolation and Boltzmann transport (42 atoms, 12 bands, 571 irreducible k-points): 8 s on 4 vCPUs (AMD EPYC).", "Together these used 1.9 vCPU-hours."]}}